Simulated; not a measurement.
{"material": "F-43m BN(110) on P-3m1 HfS₂(0001)", "family": "junctions of semiconductors and insulators", "design": {"substrate": "HfS2", "film": "BN F-43m", "fit": 1}, "method": "One abrupt interface between two stoichiometric slabs in vacuum, at 0 K, with the film strained to the substrate. Indices are on the axes of each space group's standard setting. Each crystal was relaxed beforehand in r²SCAN+rVV10 in VASP. The learned potential PET-MAD ranked its faces and endings, and with D3 chose the arrangement, and but for magnetic metals and some other magnets set the film's thinning and inner displacements and each slab's far face, which DFT holds as they are. r²SCAN+rVV10 in our DFT code (PAW, 480 eV, dipole correction) relaxed up to 6 Å on each side of the interface, and the same atoms of each slab alone, for up to three pairs of endings. The values are those of the pair with the highest work of separation less the cost of its two cuts, which is the potential's less what the bare slabs gain in DFT. Band edges are those of the unstrained bulk crystals in HSE06, plus any spin–orbit shift from r²SCAN in VASP, lined up by the atoms' potentials in each slab's middle, and followed to the interface along any field there.", "check_against_measurements": {"summary": "The valence offsets were compared with published measurements on 103 pairs, whatever face was measured, and the conduction offsets on 40, many of them derived from measured gaps. They were 0.91 and 0.93 eV off (root mean square). Half of the valence offsets were within 0.38 eV, but 19 missed by over 1 eV, and the worst by 3.9 eV. Sorted afterwards, those with a face that is said to be made neutral by a partly filled plane, or with a warning of a field, did no better than predicting no change, and those with a gap of over 6 eV were about 1.2 eV off. The work and the dipole are unchecked. About a fifth of the library was added after this comparison: most of its magnets, ordered alloys and semimetals, every crystal of over 24 atoms, and those with Pr, Nd or a noble gas.", "properties": {"valence offset": {"bar": "missed, with a mean error in a change of 0.92 eV, against a bar of 0.35 and 1.76 for predicting no change", "least_change_taken_as_resolved": "0.95 eV"}, "conduction offset": {"bar": "missed, with a mean error in a change of 0.70 eV, against a bar of 0.35 and 1.42 for predicting no change", "least_change_taken_as_resolved": "0.95 eV"}}}, "known_limit": "Our DFT code often warns that a k-mesh, which is shifted off Γ, lacks the crystal's symmetry. For 107 bulk crystals with that warning, the HSE06 gaps were within 0.1 eV of VASP's. Its effect on the slabs is untested.", "warnings": ["Nothing tests how far the two crystals would react in time, or whether this interface could be grown. Other faces, endings or oxygen contents can give very different values."], "substrate": {"formula": "HfS2", "space_group": "P-3m1", "lattice_lengths_A": [3.63, 3.63, 5.885], "face": "(0001)", "cells_in_the_ending": 1, "outer_planes_before_relaxing": "S, Hf at 1.4 Å, S at 2.9 Å", "on_the_relaxed_bare_face": "each element's outermost atom lies at a depth of 0.0 Å for S and 1.4 Å for Hf", "hse06_gap_eV": 1.85, "r2scan_rvv10_gap_without_spin_orbit_coupling_eV": 1.33, "spin_orbit_coupling_included": true, "bare_ionisation_energy_eV": 6.81, "bare_electron_affinity_eV": 4.96}, "film": {"formula": "BN", "space_group": "F-43m", "lattice_lengths_A": [3.611, 3.611, 3.611], "face": "(110)", "cells_in_the_ending": 1, "outer_planes_before_relaxing": "BN, BN at 1.3 Å, BN at 2.6 Å", "on_the_relaxed_bare_face": "each element's outermost atom lies at a depth of 0.0 Å for N and 0.2 Å for B", "note": "The lattice lengths are the unstrained crystal's, and the bare levels the strained film's.", "hse06_gap_eV": 5.79, "r2scan_rvv10_gap_without_spin_orbit_coupling_eV": 4.96, "spin_orbit_coupling_included": false, "bare_ionisation_energy_eV": 7.93, "bare_electron_affinity_eV": 2.14}, "fit": "5 cells of BN(110) on 4 of HfS₂(0001), with [001] along [11-20], in 45.6 Å² and 158 atoms; the film is strained by +0.5% and −1.5% in the plane and +0.0% along its normal", "values": {"valence_offset_eV": -1.19, "conduction_offset_eV": 2.75, "work_of_separation_J_per_m2": 0.3, "shortest_distance_across_A": 3.22, "interface_dipole_eV": -0.07, "alignment": "straddling (type I), with the lower conduction edge in HfS₂ and the higher valence edge in HfS₂"}, "standard_errors": {}, "definitions": {"valence_offset_eV": "The film's valence edge less the substrate's.", "conduction_offset_eV": "The film's conduction edge less the substrate's.", "work_of_separation_J_per_m2": "The energy to part the interface into two relaxed slabs, with the film still strained.", "shortest_distance_across_A": "The shortest distance between an atom of the substrate and one of the film.", "interface_dipole_eV": "How far joining raises the film's levels against the substrate's, from where a common vacuum level puts them."}, "search": ["the learned potential PET-MAD, with D3's dispersion, relaxed 32 placings, and has a work of separation of 0.34 J/m² for this one", "HfS₂ ends, before relaxing and in one cell of its face, in S, Hf at 1.4 Å, S at 2.9 Å", "BN ends, before relaxing and in one cell of its face, in BN, BN at 1.3 Å, BN at 2.6 Å"], "other_endings": [], "bonding": "shortest distance across 3.22 Å (N–S, the film's atom first); contacts within 1.17 times their covalent radii and 0.7 Å of both atoms' shortest: none", "structure": {"cell_A": [[3.63, 0.0, 0.0], [0.0, 12.574, 0.0], [0.0, 0.0, 50.4]], "symbols": "S Hf S S Hf S S Hf S S Hf S S Hf S S Hf S S Hf S S Hf S S Hf S S Hf S S Hf S S Hf S S Hf S S Hf S S Hf S S Hf S B N B N B N B N B N B N B N B N B N B N B N B N B N B N B N B N B N B N B N B N B N B N B N B N B N B N B N B N B N B N B N B N B N B N B N B N B N B N B N B N B N B N B N B N B N B N B N B N B N B N B N B N B N B N B N", "substrate_atoms": 48, "positions_from_the_learned_potential_A": [[1.81, 1.04, 7.07], [3.62, 12.56, 8.5], [3.63, 2.09, 9.94], [1.81, 1.05, 12.95], [0.0, 0.0, 14.39], [-0.0, 2.1, 15.82], [1.81, 1.05, 18.83], [0.0, 0.0, 20.27], [-0.0, 2.1, 21.71], [1.83, 1.09, 24.71], [0.02, 0.03, 26.14], [0.03, 2.12, 27.61], [3.63, 4.18, 7.07], [1.81, 3.13, 8.5], [1.81, 5.23, 9.94], [3.63, 4.19, 12.95], [1.81, 3.14, 14.39], [1.81, 5.24, 15.82], [3.63, 4.19, 18.83], [1.81, 3.14, 20.27], [1.81, 5.24, 21.71], [0.02, 4.21, 24.72], [1.84, 3.18, 26.17], [1.83, 5.28, 27.58], [1.81, 7.33, 7.07], [3.62, 6.27, 8.5], [3.63, 8.38, 9.94], [1.81, 7.33, 12.95], [3.63, 6.29, 14.39], [-0.0, 8.38, 15.82], [1.81, 7.33, 18.83], [3.63, 6.29, 20.27], [-0.0, 8.38, 21.71], [1.84, 7.37, 24.71], [0.02, 6.31, 26.14], [0.03, 8.42, 27.58], [3.63, 10.47, 7.07], [1.81, 9.42, 8.5], [1.81, 11.52, 9.94], [3.63, 10.48, 12.95], [1.81, 9.43, 14.39], [1.81, 11.53, 15.82], [3.63, 10.48, 18.83], [1.81, 9.43, 20.27], [1.81, 11.53, 21.71], [0.02, 10.51, 24.71], [1.84, 9.46, 26.14], [1.83, 11.57, 27.57], [3.12, 12.22, 43.11], [2.45, 0.9, 43.33], [1.49, 0.9, 42.11], [0.6, 12.22, 42.09], [3.3, 12.22, 40.77], [2.4, 0.9, 40.78], [1.49, 0.9, 39.52], [0.58, 12.22, 39.52], [3.31, 12.22, 38.24], [2.4, 0.9, 38.24], [1.49, 0.9, 36.96], [0.58, 12.22, 36.96], [3.31, 12.22, 35.68], [2.4, 0.9, 35.69], [1.49, 0.9, 34.41], [0.58, 12.22, 34.41], [3.3, 12.22, 33.16], [2.4, 0.9, 33.14], [1.49, 0.9, 31.81], [0.61, 12.22, 31.83], [3.12, 12.22, 30.81], [2.45, 0.9, 30.58], [3.12, 2.16, 43.11], [2.45, 3.42, 43.33], [1.49, 3.42, 42.11], [0.6, 2.16, 42.09], [3.3, 2.16, 40.77], [2.4, 3.42, 40.78], [1.49, 3.42, 39.52], [0.58, 2.16, 39.52], [3.31, 2.16, 38.24], [2.4, 3.42, 38.24], [1.49, 3.42, 36.96], [0.58, 2.16, 36.96], [3.31, 2.16, 35.68], [2.4, 3.42, 35.69], [1.49, 3.42, 34.41], [0.58, 2.16, 34.41], [3.3, 2.16, 33.16], [2.4, 3.42, 33.14], [1.49, 3.42, 31.82], [0.6, 2.16, 31.83], [3.12, 2.16, 30.8], [2.45, 3.42, 30.59], [3.12, 4.68, 43.11], [2.45, 5.93, 43.33], [1.49, 5.93, 42.11], [0.6, 4.68, 42.09], [3.3, 4.68, 40.77], [2.4, 5.93, 40.78], [1.49, 5.93, 39.52], [0.58, 4.68, 39.52], [3.31, 4.68, 38.24], [2.4, 5.93, 38.24], [1.49, 5.93, 36.96], [0.58, 4.68, 36.96], [3.31, 4.68, 35.68], [2.4, 5.93, 35.69], [1.49, 5.93, 34.41], [0.58, 4.68, 34.41], [3.31, 4.68, 33.16], [2.4, 5.93, 33.14], [1.49, 5.93, 31.82], [0.61, 4.68, 31.83], [3.12, 4.68, 30.81], [2.46, 5.94, 30.6], [3.12, 7.19, 43.11], [2.45, 8.45, 43.33], [1.49, 8.45, 42.11], [0.6, 7.19, 42.09], [3.3, 7.19, 40.77], [2.4, 8.45, 40.78], [1.49, 8.45, 39.52], [0.58, 7.19, 39.52], [3.31, 7.19, 38.24], [2.4, 8.45, 38.24], [1.49, 8.45, 36.96], [0.58, 7.19, 36.96], [3.31, 7.19, 35.68], [2.4, 8.45, 35.69], [1.49, 8.45, 34.41], [0.58, 7.19, 34.41], [3.3, 7.19, 33.16], [2.4, 8.45, 33.14], [1.49, 8.45, 31.82], [0.61, 7.19, 31.84], [3.12, 7.19, 30.82], [2.45, 8.45, 30.6], [3.12, 9.71, 43.11], [2.45, 10.96, 43.33], [1.49, 10.96, 42.11], [0.6, 9.7, 42.09], [3.3, 9.7, 40.77], [2.4, 10.96, 40.78], [1.49, 10.96, 39.52], [0.58, 9.7, 39.52], [3.31, 9.7, 38.24], [2.4, 10.96, 38.24], [1.49, 10.96, 36.96], [0.58, 9.7, 36.96], [3.31, 9.7, 35.68], [2.4, 10.96, 35.69], [1.49, 10.96, 34.41], [0.58, 9.7, 34.41], [3.3, 9.71, 33.16], [2.4, 10.96, 33.14], [1.49, 10.96, 31.82], [0.61, 9.7, 31.83], [3.12, 9.7, 30.82], [2.46, 10.96, 30.6]], "relaxed_positions_A": [[1.81, 1.04, 7.07], [3.62, 12.56, 8.5], [3.63, 2.09, 9.94], [1.81, 1.05, 12.95], [0.0, 0.0, 14.39], [0.0, 2.1, 15.82], [1.81, 1.05, 18.83], [0.0, 0.0, 20.27], [0.0, 2.1, 21.71], [1.82, 1.06, 24.68], [0.0, -0.0, 26.11], [0.01, 2.09, 27.57], [3.63, 4.18, 7.07], [1.81, 3.13, 8.5], [1.81, 5.23, 9.94], [3.63, 4.19, 12.95], [1.81, 3.14, 14.39], [1.81, 5.24, 15.82], [3.63, 4.19, 18.83], [1.81, 3.14, 20.27], [1.81, 5.24, 21.71], [0.01, 4.18, 24.68], [1.82, 3.14, 26.13], [1.81, 5.24, 27.54], [1.81, 7.33, 7.07], [3.62, 6.27, 8.5], [3.63, 8.38, 9.94], [1.81, 7.33, 12.95], [3.63, 6.29, 14.39], [0.0, 8.38, 15.82], [1.81, 7.33, 18.83], [3.63, 6.29, 20.27], [0.0, 8.38, 21.71], [1.82, 7.33, 24.67], [0.0, 6.28, 26.1], [0.01, 8.38, 27.55], [3.63, 10.47, 7.07], [1.81, 9.42, 8.5], [1.81, 11.52, 9.94], [3.63, 10.48, 12.95], [1.81, 9.43, 14.39], [1.81, 11.53, 15.82], [3.63, 10.48, 18.83], [1.81, 9.43, 20.27], [1.81, 11.53, 21.71], [0.01, 10.47, 24.68], [1.82, 9.43, 26.11], [1.81, 11.53, 27.54], [3.12, 12.22, 43.15], [2.45, 0.9, 43.37], [1.49, 0.9, 42.15], [0.6, 12.22, 42.13], [3.3, 12.22, 40.8], [2.4, 0.9, 40.82], [1.49, 0.9, 39.55], [0.58, 12.22, 39.55], [3.31, 12.22, 38.28], [2.4, 0.9, 38.28], [1.49, 0.9, 37.0], [0.58, 12.22, 37.0], [3.31, 12.22, 35.72], [2.4, 0.9, 35.72], [1.49, 0.9, 34.45], [0.58, 12.22, 34.45], [3.29, 12.22, 33.19], [2.39, 0.9, 33.17], [1.48, 0.9, 31.84], [0.59, 12.22, 31.87], [3.12, 12.22, 30.84], [2.44, 0.9, 30.63], [3.12, 2.16, 43.15], [2.45, 3.42, 43.37], [1.49, 3.42, 42.15], [0.6, 2.16, 42.13], [3.3, 2.16, 40.8], [2.4, 3.42, 40.82], [1.49, 3.42, 39.55], [0.58, 2.16, 39.55], [3.31, 2.16, 38.28], [2.4, 3.42, 38.28], [1.49, 3.42, 37.0], [0.58, 2.16, 37.0], [3.31, 2.16, 35.72], [2.4, 3.42, 35.72], [1.49, 3.42, 34.45], [0.58, 2.16, 34.45], [3.29, 2.16, 33.19], [2.39, 3.42, 33.17], [1.47, 3.42, 31.84], [0.59, 2.16, 31.87], [3.12, 2.16, 30.83], [2.44, 3.42, 30.63], [3.12, 4.68, 43.15], [2.45, 5.93, 43.37], [1.49, 5.93, 42.15], [0.6, 4.67, 42.13], [3.3, 4.67, 40.8], [2.4, 5.93, 40.82], [1.49, 5.93, 39.55], [0.58, 4.67, 39.55], [3.31, 4.67, 38.28], [2.4, 5.93, 38.28], [1.49, 5.93, 37.0], [0.58, 4.67, 37.0], [3.31, 4.67, 35.72], [2.4, 5.93, 35.72], [1.49, 5.93, 34.45], [0.58, 4.67, 34.45], [3.29, 4.67, 33.19], [2.39, 5.93, 33.18], [1.47, 5.93, 31.85], [0.59, 4.67, 31.87], [3.12, 4.68, 30.84], [2.45, 5.94, 30.64], [3.12, 7.19, 43.15], [2.45, 8.45, 43.37], [1.49, 8.45, 42.15], [0.6, 7.19, 42.13], [3.3, 7.19, 40.8], [2.4, 8.45, 40.82], [1.49, 8.45, 39.55], [0.58, 7.19, 39.55], [3.31, 7.19, 38.28], [2.4, 8.45, 38.28], [1.49, 8.45, 37.0], [0.58, 7.19, 37.0], [3.31, 7.19, 35.72], [2.4, 8.45, 35.72], [1.49, 8.45, 34.45], [0.58, 7.19, 34.45], [3.29, 7.19, 33.19], [2.39, 8.45, 33.18], [1.47, 8.45, 31.85], [0.59, 7.19, 31.87], [3.12, 7.19, 30.84], [2.44, 8.45, 30.64], [3.12, 9.7, 43.15], [2.45, 10.96, 43.37], [1.49, 10.96, 42.15], [0.6, 9.7, 42.13], [3.3, 9.7, 40.8], [2.4, 10.96, 40.82], [1.49, 10.96, 39.55], [0.58, 9.7, 39.55], [3.31, 9.7, 38.28], [2.4, 10.96, 38.28], [1.49, 10.96, 37.0], [0.58, 9.7, 37.0], [3.31, 9.7, 35.72], [2.4, 10.96, 35.72], [1.49, 10.96, 34.45], [0.58, 9.7, 34.45], [3.3, 9.7, 33.19], [2.39, 10.96, 33.17], [1.47, 10.96, 31.84], [0.6, 9.7, 31.87], [3.12, 9.7, 30.84], [2.44, 10.96, 30.64]], "largest_force_eV_per_A": 0.191}, "run_times": ["structure search with the learned potential PET-MAD and D3 (158 atoms): 446 s on 16 vCPUs (Intel Xeon).", "r²SCAN+rVV10 potentials and edges of a bulk crystal in our DFT code, 2 runs (2 to 3 atoms): 5 s each on 16 vCPUs (AMD EPYC).", "HSE06 band edges of a bulk crystal in our DFT code, 2 runs (2 to 3 atoms): 6 to 8 s each on 16 vCPUs (AMD EPYC).", "r²SCAN+rVV10 relaxation of a slab in our DFT code, 3 runs (48 to 158 atoms): 21 to 417 s each on 16 vCPUs (AMD EPYC).", "r²SCAN+rVV10 single point of a slab in our DFT code, 3 runs (48 to 158 atoms): 20 to 118 s each on 16 vCPUs (AMD EPYC, Intel Xeon)."]}